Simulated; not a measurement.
{"material": "Pm-3m TmTl(100) on Fd-3m ZnAl₂O₄(100)", "family": "metals on semiconductors and insulators", "design": {"substrate": "ZnAl2O4", "film": "TmTl", "fit": 1}, "method": "One abrupt interface between two stoichiometric slabs in vacuum, at 0 K, with the film strained to the substrate. Indices are on the axes of each space group's standard setting. Each crystal was relaxed beforehand in r²SCAN+rVV10 in VASP. The learned potential PET-MAD ranked its faces and endings, and with D3 chose the arrangement, and but for magnetic metals and some other magnets set the film's thinning and inner displacements and each slab's far face, which DFT holds as they are. r²SCAN+rVV10 in our DFT code (PAW, 480 eV, dipole correction) relaxed up to 6 Å on each side of the interface, and the same atoms of each slab alone, for up to three pairs of endings. The values are those of the pair with the highest work of separation less the cost of its two cuts, which is the potential's less what the bare slabs gain in DFT. Band edges are those of the unstrained bulk crystals in HSE06, plus any spin–orbit shift from r²SCAN in VASP, lined up by the atoms' potentials in each slab's middle, and followed to the interface along any field there.", "check_against_measurements": {"summary": "The barriers were compared with published measurements on 249 pairs, whatever face was measured and with a pair's two barriers related by its measured gap, and were 0.45 eV off for electrons and 0.53 for holes (root mean square), with the largest misses on wide gaps. Their differences between two substrates under one metal beat predicting none, though for electrons only narrowly without the gaps of over 5 eV, but those between two metals on one substrate didn't: they were 0.44 eV off against 0.38, though 70% of those measured at 0.2 eV or more had the right sign. The works were compared with those of 62 pairs, mostly from liquid drops on ceramics or glass and then raised by 28% (the median by which the solid metals' calculated surface energies exceed their liquids' measured surface tensions), and were 0.76 J/m² too high on average, most of all on nitrides, SiC and diamond, and their differences were worse than predicting none (1.04 against 0.54 J/m²). The dipole is unchecked. Where two metals' barriers were calculated to differ by 0.65 eV or more, the measured difference was typically a third of that, so a ranking of metals is the calculation's, and may not hold in real contacts. The 25 electron barriers that were calculated at 0.6 eV or less, with 1.5 eV or more for holes, were 0.5 eV too low on average. About a fifth of the library was added after this comparison: most of its magnets, ordered alloys and semimetals, every crystal of over 24 atoms, and those with Pr, Nd or a noble gas. Eleven electron barriers with those metals, seven of them Cr's, were then 0.77 eV off, or 0.43 without Cr on BN, which was 2.2 eV too low. Three more were stopped unfinished.", "properties": {"electron barrier": {"bar": "missed, with an error in a change of substrate of 0.63 eV, against a bar of 0.40 and 1.31 for predicting no change", "least_change_taken_as_resolved": "0.65 eV"}, "hole barrier": {"bar": "missed, with an error in a change of substrate of 0.80 eV, against a bar of 0.40 and 1.71 for predicting no change", "least_change_taken_as_resolved": "0.8 eV"}}, "failed": {"a barrier's change between two metals on one substrate": "an error of 0.44 eV, against a bar of 0.40 and 0.38 for predicting no change", "work of separation": "an error in a change of 1.04 J/m², against a bar of 0.45 and 0.54 for predicting no change"}}, "known_limit": "Against measurements of liquid metals on crystals with a gap, this method's works of separation did worse than predicting no change. They are those of ideal, clean faces, and can be many times the measured ones, above all on diamond, SiC and nitrides. Where our DFT code holds a lanthanide's 4f shell in the core, it uses pslibrary's PAW files with an added f projector. That projector was set by agreement with VASP, so a repeat in VASP isn't wholly independent. Our DFT code often warns that a k-mesh, which is shifted off Γ, lacks the crystal's symmetry. For 107 bulk crystals with that warning, the HSE06 gaps were within 0.1 eV of VASP's. Its effect on the slabs is untested.", "warnings": ["The 4f electrons of Tm are held in the core, as for a trivalent atom, by pslibrary's PAW files with an added f projector that was set by agreement with VASP.", "Nothing tests how far the two crystals would react in time, or whether this interface could be grown. Other faces, endings or oxygen contents can give very different values."], "caution": "Some of these results are doubtful; see the notes after them.", "substrate": {"formula": "ZnAl2O4", "space_group": "Fd-3m", "lattice_lengths_A": [8.061, 8.061, 8.061], "face": "(100)", "cells_in_the_ending": 1, "outer_planes_before_relaxing": "AlO₂, Zn at 1.1 Å, Al₂O₄ at 2.1 Å (the cut goes through a plane of Al₂O₄, and leaves it partly filled, with AlO₂)", "on_the_relaxed_bare_face": "each element's outermost atom lies at a depth of 0.0 Å for O, 0.5 Å for Al and 0.7 Å for Zn", "hse06_gap_eV": 6.04, "r2scan_rvv10_gap_without_spin_orbit_coupling_eV": 4.76, "spin_orbit_coupling_included": true, "bare_ionisation_energy_eV": 8.69, "bare_electron_affinity_eV": 2.65}, "film": {"formula": "TmTl", "space_group": "Pm-3m", "lattice_lengths_A": [3.707, 3.707, 3.707], "face": "(100)", "cells_in_the_ending": 1, "outer_planes_before_relaxing": "Tm, Tl at 1.9 Å", "on_the_relaxed_bare_face": "each element's outermost atom lies at a depth of 0.0 Å for Tm and 1.9 Å for Tl", "note": "The lattice lengths are the unstrained crystal's, and the bare levels the strained film's.", "bare_work_function_eV": 3.5}, "fit": "5 cells of TmTl(100) on 2 of ZnAl₂O₄(100), with [02-1] along [001], in 65.0 Å² and 166 atoms; the film is strained by −2.8% and −2.8% in the plane and +6.0% along its normal", "values": {"electron_barrier_eV": 1.93, "hole_barrier_eV": 4.11, "work_of_separation_J_per_m2": 4.52, "shortest_distance_across_A": 2.12, "interface_dipole_eV": -1.08}, "standard_errors": {}, "definitions": {"electron_barrier_eV": "The substrate's conduction edge less the Fermi level.", "hole_barrier_eV": "The Fermi level less the substrate's valence edge.", "work_of_separation_J_per_m2": "The energy to part the interface into two relaxed slabs, with the film still strained.", "shortest_distance_across_A": "The shortest distance between an atom of the substrate and one of the film.", "interface_dipole_eV": "How far joining raises the film's levels against the substrate's, from where a common vacuum level puts them."}, "search": ["the learned potential PET-MAD, with D3's dispersion, relaxed 48 placings of 4 pairs of endings, and has a work of separation of 3.98 J/m² for this one", "ZnAl₂O₄ ends, before relaxing and in one cell of its face, in AlO₂, Zn at 1.1 Å, Al₂O₄ at 2.1 Å (the cut goes through a plane of Al₂O₄, and leaves it partly filled, with AlO₂)", "TmTl ends, before relaxing and in one cell of its face, in Tm, Tl at 1.9 Å", "the potential has no spin, and was given Y in place of Tm"], "other_endings": ["in the same DFT with ZnAl₂O₄ ending in another arrangement of the same planes, which ranks 1.36 J/m² behind: electron barrier 1.18 eV, hole barrier 4.85 eV, dipole −1.32 eV and work of separation 3.10 J/m², with a bare ionisation energy of 9.68 eV for ZnAl₂O₄ and Tm–O nearest across (its joined cell's furthest atom, of Zn, moved 1.12 Å; less sure, for a rearranged bare slab)"], "bonding": "shortest distance across 2.12 Å (Tm–O, the film's atom first); contacts within 1.17 times their covalent radii and 0.7 Å of both atoms' shortest: Tm–O 15.4 per nm² at 2.12–2.62 Å, Tm–Zn 3.1 per nm² at 2.78–2.96 Å, Tm–Al 1.5 per nm² at 3.03 Å", "structure": {"cell_A": [[5.7, 5.7, 0.0], [-5.7, 5.7, 0.0], [0.0, 0.0, 48.0]], "symbols": "O Al O Zn O O Al Al O O Zn O O Al Al O O Zn O O Al Al O O Zn O O Al Al O O Zn O O Al Al O O Zn O O Al Al O O Zn O O Al Al O O Zn O O Al Al O O Zn O Al O O Al O Zn O O Al Al O O Zn O O Al Al O O Zn O O Al Al O O Zn O O Al Al O O Zn O O Al Al O O Zn O O Al Al O O Zn O O Al Al O O Zn O O Al Al O O Zn O Al O Tl Tm Tl Tm Tl Tm Tl Tm Tl Tm Tl Tm Tl Tm Tl Tm Tl Tm Tl Tm Tl Tm Tl Tm Tl Tm Tl Tm Tl Tm Tl Tm Tl Tm Tl Tm Tl Tm Tl Tm", "substrate_atoms": 126, "positions_from_the_learned_potential_A": [[1.22, 3.28, 6.98], [-0.11, 4.09, 7.56], [4.2, 5.04, 7.47], [2.37, 2.9, 8.36], [-0.05, 1.14, 9.27], [0.07, 4.37, 9.33], [-1.51, 5.67, 9.19], [-4.38, 5.71, 9.62], [2.73, 4.43, 9.56], [-2.94, 6.97, 9.4], [-0.01, 2.7, 10.4], [-4.13, 5.73, 11.4], [-1.62, 5.71, 11.26], [-2.83, 7.13, 11.42], [2.85, 4.28, 11.42], [-1.59, 8.55, 11.52], [1.58, 2.84, 11.53], [5.62, 5.7, 12.44], [2.85, 4.11, 13.32], [-2.85, 7.29, 13.32], [1.42, 2.85, 13.44], [-1.42, 8.55, 13.44], [0.0, 1.59, 13.55], [0.0, 4.11, 13.55], [-2.85, 5.7, 14.44], [-1.26, 8.55, 15.34], [1.26, 2.85, 15.34], [-0.0, 4.28, 15.45], [0.0, 1.42, 15.45], [-4.44, 5.7, 15.57], [-1.26, 5.7, 15.57], [-2.85, 8.55, 16.46], [-0.0, 1.26, 17.35], [-0.0, 4.44, 17.35], [-1.42, 5.7, 17.47], [-4.28, 5.7, 17.47], [2.85, 4.44, 17.58], [-2.85, 6.96, 17.58], [0.0, 2.85, 18.47], [-4.11, 5.7, 19.37], [-1.59, 5.7, 19.37], [-2.85, 7.12, 19.48], [2.85, 4.28, 19.48], [-1.59, 8.55, 19.6], [1.59, 2.85, 19.6], [-5.7, 5.7, 20.47], [2.85, 4.12, 21.38], [-2.85, 7.28, 21.39], [1.44, 2.86, 21.48], [-1.43, 8.54, 21.46], [0.01, 1.59, 21.6], [-0.0, 4.12, 21.62], [-2.77, 5.69, 22.52], [-1.3, 8.55, 23.38], [1.32, 2.86, 23.38], [-0.01, 4.28, 23.51], [0.08, 1.43, 23.47], [-4.43, 5.64, 23.57], [-1.25, 5.68, 23.71], [2.9, 2.92, 24.61], [0.25, 4.33, 25.45], [1.38, 5.83, 25.4], [0.38, 1.33, 25.47], [1.22, 8.98, 6.98], [-0.11, 9.79, 7.56], [-1.5, 5.04, 7.47], [2.37, 8.6, 8.36], [-0.05, 6.84, 9.27], [0.07, 10.07, 9.33], [4.19, 5.67, 9.19], [1.32, 5.71, 9.62], [-2.97, 4.43, 9.56], [2.76, 6.97, 9.4], [-0.01, 8.4, 10.4], [1.57, 5.73, 11.4], [4.08, 5.71, 11.26], [2.87, 7.13, 11.42], [-2.85, 4.28, 11.42], [-1.59, 2.85, 11.52], [1.58, 8.54, 11.53], [-0.08, 5.7, 12.44], [-2.85, 4.11, 13.32], [2.85, 7.29, 13.32], [1.42, 8.55, 13.44], [-1.42, 2.85, 13.44], [0.0, 7.29, 13.55], [0.0, 9.81, 13.55], [2.85, 5.7, 14.44], [-1.26, 2.85, 15.34], [1.26, 8.55, 15.34], [-0.0, 9.98, 15.45], [-0.0, 7.12, 15.45], [1.26, 5.7, 15.57], [4.44, 5.7, 15.57], [2.85, 8.55, 16.46], [-0.0, 6.96, 17.35], [-0.0, 10.14, 17.35], [4.28, 5.7, 17.47], [1.42, 5.7, 17.47], [-2.85, 4.44, 17.58], [2.85, 6.96, 17.58], [0.0, 8.55, 18.47], [1.59, 5.7, 19.37], [4.11, 5.7, 19.37], [2.85, 7.12, 19.48], [-2.85, 4.28, 19.48], [-1.59, 2.85, 19.6], [1.59, 8.55, 19.6], [0.0, 5.7, 20.47], [-2.85, 4.11, 21.4], [2.85, 7.29, 21.39], [1.42, 8.55, 21.5], [-1.43, 2.85, 21.5], [-0.02, 7.28, 21.61], [-0.02, 9.81, 21.59], [2.88, 5.72, 22.49], [-1.23, 2.83, 23.44], [1.24, 8.54, 23.4], [-0.04, 9.96, 23.47], [-0.08, 7.13, 23.51], [1.23, 5.74, 23.57], [4.47, 5.75, 23.63], [-2.86, 2.87, 24.67], [-0.02, 10.02, 25.42], [-4.22, 5.44, 25.42], [0.01, 7.08, 25.56], [-0.92, 2.93, 41.02], [-2.06, 5.21, 39.15], [-0.92, 2.93, 37.17], [-2.06, 5.21, 35.12], [-0.92, 2.93, 33.16], [-2.11, 5.13, 31.14], [-1.01, 3.07, 28.99], [-1.48, 5.35, 26.33], [-3.2, 7.49, 41.02], [1.36, 4.07, 39.15], [-3.2, 7.49, 37.17], [1.36, 4.07, 35.12], [-3.2, 7.49, 33.16], [1.42, 4.03, 31.01], [-2.94, 7.25, 29.01], [1.1, 2.86, 26.81], [3.64, 5.21, 41.02], [2.5, 7.49, 39.15], [3.64, 5.21, 37.17], [2.5, 7.49, 35.12], [3.64, 5.21, 33.16], [2.46, 7.42, 31.08], [3.58, 5.17, 28.89], [2.27, 7.78, 27.44], [1.36, 9.77, 41.02], [0.22, 0.65, 39.15], [1.36, 9.77, 37.17], [0.22, 0.65, 35.12], [1.36, 9.77, 33.16], [0.18, 0.8, 31.01], [-4.47, 4.5, 28.88], [4.26, 5.96, 25.87], [0.22, 6.35, 41.02], [-0.92, 8.63, 39.15], [0.22, 6.35, 37.17], [-0.92, 8.63, 35.12], [0.22, 6.35, 33.16], [-0.84, 8.69, 31.01], [0.13, 6.18, 29.04], [-0.86, 8.61, 26.91]], "relaxed_positions_A": [[1.22, 3.28, 6.98], [-0.11, 4.09, 7.56], [4.2, 5.04, 7.47], [2.37, 2.9, 8.36], [-0.05, 1.14, 9.27], [0.07, 4.37, 9.33], [-1.51, 5.67, 9.19], [-4.38, 5.71, 9.62], [2.73, 4.43, 9.56], [-2.94, 6.97, 9.4], [-0.01, 2.7, 10.4], [-4.13, 5.73, 11.4], [-1.62, 5.71, 11.26], [-2.83, 7.13, 11.42], [2.85, 4.28, 11.42], [-1.59, 8.55, 11.52], [1.58, 2.84, 11.53], [5.62, 5.7, 12.44], [2.85, 4.11, 13.32], [-2.85, 7.29, 13.32], [1.42, 2.85, 13.44], [-1.42, 8.55, 13.44], [0.0, 1.59, 13.55], [0.0, 4.11, 13.55], [-2.85, 5.7, 14.44], [-1.26, 8.55, 15.34], [1.26, 2.85, 15.34], [0.0, 4.28, 15.45], [0.0, 1.42, 15.45], [-4.44, 5.7, 15.57], [-1.26, 5.7, 15.57], [-2.85, 8.55, 16.46], [0.0, 1.26, 17.35], [0.0, 4.44, 17.35], [-1.42, 5.7, 17.47], [-4.28, 5.7, 17.47], [2.85, 4.44, 17.58], [-2.85, 6.96, 17.58], [0.0, 2.85, 18.47], [-4.11, 5.7, 19.37], [-1.59, 5.7, 19.37], [-2.85, 7.12, 19.48], [2.85, 4.28, 19.48], [-1.59, 8.55, 19.6], [1.59, 2.85, 19.6], [-5.7, 5.7, 20.49], [2.85, 4.13, 21.38], [-2.85, 7.28, 21.38], [1.44, 2.86, 21.5], [-1.43, 8.55, 21.48], [0.01, 1.6, 21.6], [-0.0, 4.12, 21.62], [-2.78, 5.69, 22.52], [-1.3, 8.56, 23.38], [1.32, 2.86, 23.39], [-0.02, 4.27, 23.53], [0.06, 1.45, 23.47], [-4.45, 5.67, 23.56], [-1.26, 5.65, 23.69], [2.91, 3.02, 24.63], [0.21, 4.34, 25.47], [1.32, 5.85, 25.47], [0.31, 1.32, 25.46], [1.22, 8.98, 6.98], [-0.11, 9.79, 7.56], [-1.5, 5.04, 7.47], [2.37, 8.6, 8.36], [-0.05, 6.84, 9.27], [0.07, 10.07, 9.33], [4.19, 5.67, 9.19], [1.32, 5.71, 9.62], [-2.97, 4.43, 9.56], [2.76, 6.97, 9.4], [-0.01, 8.4, 10.4], [1.57, 5.73, 11.4], [4.08, 5.71, 11.26], [2.87, 7.13, 11.42], [-2.85, 4.28, 11.42], [-1.59, 2.85, 11.52], [1.58, 8.54, 11.53], [-0.08, 5.7, 12.44], [-2.85, 4.11, 13.32], [2.85, 7.29, 13.32], [1.42, 8.55, 13.44], [-1.42, 2.85, 13.44], [0.0, 7.29, 13.55], [0.0, 9.81, 13.55], [2.85, 5.7, 14.44], [-1.26, 2.85, 15.34], [1.26, 8.55, 15.34], [0.0, 9.98, 15.45], [0.0, 7.12, 15.45], [1.26, 5.7, 15.57], [4.44, 5.7, 15.57], [2.85, 8.55, 16.46], [0.0, 6.96, 17.35], [0.0, 10.14, 17.35], [4.28, 5.7, 17.47], [1.42, 5.7, 17.47], [-2.85, 4.44, 17.58], [2.85, 6.96, 17.58], [0.0, 8.55, 18.47], [1.59, 5.7, 19.37], [4.11, 5.7, 19.37], [2.85, 7.12, 19.48], [-2.85, 4.28, 19.48], [-1.59, 2.85, 19.6], [1.59, 8.55, 19.6], [-0.0, 5.7, 20.49], [-2.85, 4.11, 21.39], [2.85, 7.28, 21.38], [1.43, 8.54, 21.52], [-1.43, 2.85, 21.51], [-0.02, 7.28, 21.62], [-0.01, 9.8, 21.59], [2.84, 5.71, 22.51], [-1.25, 2.83, 23.44], [1.25, 8.54, 23.42], [-0.02, 9.95, 23.47], [-0.09, 7.12, 23.52], [1.23, 5.74, 23.62], [4.46, 5.73, 23.6], [-2.89, 2.83, 24.77], [0.03, 10.05, 25.42], [-4.23, 5.52, 25.39], [-0.1, 7.05, 25.5], [-0.86, 2.99, 40.72], [-2.0, 5.27, 38.85], [-0.85, 2.99, 36.87], [-2.0, 5.27, 34.82], [-0.86, 2.99, 32.86], [-2.06, 5.22, 30.96], [-0.9, 3.16, 28.95], [-1.51, 5.35, 26.28], [-3.14, 7.55, 40.72], [1.42, 4.13, 38.85], [-3.13, 7.55, 36.87], [1.42, 4.13, 34.82], [-3.14, 7.55, 32.86], [1.51, 4.11, 30.78], [-2.89, 7.37, 28.92], [1.09, 2.84, 26.72], [3.7, 5.27, 40.72], [2.56, 7.55, 38.85], [3.71, 5.27, 36.87], [2.56, 7.55, 34.82], [3.7, 5.27, 32.86], [2.55, 7.49, 30.97], [3.75, 5.18, 28.8], [2.44, 7.7, 27.59], [1.42, 9.83, 40.72], [0.28, 0.71, 38.85], [1.43, 9.83, 36.87], [0.28, 0.71, 34.82], [1.42, 9.83, 32.86], [0.24, 0.85, 30.8], [-4.35, 4.44, 28.88], [4.2, 5.91, 25.76], [0.28, 6.41, 40.72], [-0.86, 8.69, 38.85], [0.29, 6.41, 36.87], [-0.86, 8.69, 34.82], [0.28, 6.41, 32.86], [-0.76, 8.73, 30.87], [0.17, 6.26, 28.96], [-0.74, 8.61, 26.82]], "largest_force_eV_per_A": 0.069}, "notes_on_the_results": {"warnings": ["ZnAl₂O₄'s bare levels, and so the dipole, are those of its partly filled plane, and may be far from a real surface's. So may the line-up, where the crystals hardly bond.", "The joined cell has rearranged, moving an atom of O in ZnAl₂O₄ by 3.0 Å and an atom of Tm in TmTl by 2.2 Å, and another search could end elsewhere.", "The crystals have begun to react or mix, and the values include that. These atoms have lost at least half of their shortest bonds to their own crystal, and are bonded to the other: 1 Tm of TmTl (from Tl to O).", "Alone, the slab of ZnAl₂O₄ has rearranged, moving an atom of O by 3.0 Å. Its bare levels are that slab's, and the work is measured against it."]}, "run_times": ["structure search with the learned potential PET-MAD and D3 (166 atoms): 620 s on 16 vCPUs (AMD EPYC).", "r²SCAN+rVV10 potentials and edges of a bulk crystal in our DFT code (14 atoms): 7 s on 16 vCPUs (AMD EPYC).", "HSE06 band edges of a bulk crystal in our DFT code (14 atoms): 9 s on 16 vCPUs (AMD EPYC).", "r²SCAN+rVV10 relaxation of a slab in our DFT code, 5 runs (40 to 166 atoms): 58 to 524 s each on 16 vCPUs (AMD EPYC, Intel Xeon).", "r²SCAN+rVV10 single point of a slab in our DFT code, 5 runs (40 to 166 atoms): 40 to 293 s each on 16 vCPUs (AMD EPYC, Intel Xeon)."]}